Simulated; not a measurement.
{"material": "Fm-3m YSe(100) on P-4m2 AlGaAs₂(001) [zincblende (100)]", "family": "metals on semiconductors and insulators", "design": {"substrate": "AlGaAs2", "film": "YSe", "fit": 1}, "method": "One abrupt interface between two stoichiometric slabs in vacuum, at 0 K, with the film strained to the substrate. Indices are on the axes of each space group's standard setting. Each crystal was relaxed beforehand in r²SCAN+rVV10 in VASP. The learned potential PET-MAD ranked its faces and endings, and with D3 chose the arrangement, and but for magnetic metals and some other magnets set the film's thinning and inner displacements and each slab's far face, which DFT holds as they are. r²SCAN+rVV10 in our DFT code (PAW, 480 eV, dipole correction) relaxed up to 6 Å on each side of the interface, and the same atoms of each slab alone, for up to three pairs of endings. The values are those of the pair with the highest work of separation less the cost of its two cuts, which is the potential's less what the bare slabs gain in DFT. Band edges are those of the unstrained bulk crystals in HSE06, plus any spin–orbit shift from r²SCAN in VASP, lined up by the atoms' potentials in each slab's middle, and followed to the interface along any field there.", "check_against_measurements": {"summary": "The barriers were compared with published measurements on 249 pairs, whatever face was measured and with a pair's two barriers related by its measured gap, and were 0.45 eV off for electrons and 0.53 for holes (root mean square), with the largest misses on wide gaps. Their differences between two substrates under one metal beat predicting none, though for electrons only narrowly without the gaps of over 5 eV, but those between two metals on one substrate didn't: they were 0.44 eV off against 0.38, though 70% of those measured at 0.2 eV or more had the right sign. The works were compared with those of 62 pairs, mostly from liquid drops on ceramics or glass and then raised by 28% (the median by which the solid metals' calculated surface energies exceed their liquids' measured surface tensions), and were 0.76 J/m² too high on average, most of all on nitrides, SiC and diamond, and their differences were worse than predicting none (1.04 against 0.54 J/m²). The dipole is unchecked. Where two metals' barriers were calculated to differ by 0.65 eV or more, the measured difference was typically a third of that, so a ranking of metals is the calculation's, and may not hold in real contacts. The 25 electron barriers that were calculated at 0.6 eV or less, with 1.5 eV or more for holes, were 0.5 eV too low on average. About a fifth of the library was added after this comparison: most of its magnets, ordered alloys and semimetals, every crystal of over 24 atoms, and those with Pr, Nd or a noble gas. Eleven electron barriers with those metals, seven of them Cr's, were then 0.77 eV off, or 0.43 without Cr on BN, which was 2.2 eV too low. Three more were stopped unfinished.", "properties": {"electron barrier": {"bar": "missed, with an error in a change of substrate of 0.63 eV, against a bar of 0.40 and 1.31 for predicting no change", "least_change_taken_as_resolved": "0.65 eV"}, "hole barrier": {"bar": "missed, with an error in a change of substrate of 0.80 eV, against a bar of 0.40 and 1.71 for predicting no change", "least_change_taken_as_resolved": "0.8 eV"}}, "failed": {"a barrier's change between two metals on one substrate": "an error of 0.44 eV, against a bar of 0.40 and 0.38 for predicting no change", "work of separation": "an error in a change of 1.04 J/m², against a bar of 0.45 and 0.54 for predicting no change"}}, "warnings": ["Under this face, AlGaAs₂'s ordered cell has planes with unlike shares of Ga and Al, where a random alloy's are alike. So its bare levels and the values belong to this ordering and ending, and needn't be the alloy's.", "AlGaAs₂ is a small ordered cell, which stands for a crystal whose mixed atoms are usually disordered. Its gap and band edges may differ from a random one's by a few tenths of an eV.", "Nothing tests how far the two crystals would react in time, or whether this interface could be grown. Other faces, endings or oxygen contents can give very different values."], "caution": "Some of these results are doubtful; see the notes after them.", "substrate": {"formula": "AlGaAs2", "space_group": "P-4m2", "lattice_lengths_A": [3.996, 3.996, 5.672], "face": "(001)", "cells_in_the_ending": 2, "outer_planes_before_relaxing": "Ga, As₂ at 1.4 Å, Al₂ at 2.8 Å", "on_the_relaxed_bare_face": "each element's outermost atom lies at a depth of 0.0 Å for Ga, 0.1 Å for As and 1.6 Å for Al", "hse06_gap_eV": 1.75, "r2scan_rvv10_gap_without_spin_orbit_coupling_eV": 1.46, "spin_orbit_coupling_included": true, "bare_ionisation_energy_eV": 5.21, "bare_electron_affinity_eV": 3.46}, "film": {"formula": "YSe", "space_group": "Fm-3m", "lattice_lengths_A": [5.742, 5.742, 5.742], "face": "(100)", "cells_in_the_ending": 1, "outer_planes_before_relaxing": "YSe, YSe at 2.9 Å", "on_the_relaxed_bare_face": "each element's outermost atom lies at a depth of 0.0 Å for Se and 0.5 Å for Y", "note": "The lattice lengths are the unstrained crystal's, and the bare levels the strained film's.", "bare_work_function_eV": 2.79}, "fit": "2 cells of YSe(100) on 2 of AlGaAs₂(001), with [010] along [110], in 31.9 Å² and 52 atoms; the film is strained by −1.6% and −1.6% in the plane and +0.5% along its normal", "values": {"electron_barrier_eV": 0.25, "hole_barrier_eV": 1.5, "work_of_separation_J_per_m2": 1.23, "shortest_distance_across_A": 2.86, "interface_dipole_eV": -0.92}, "standard_errors": {}, "definitions": {"electron_barrier_eV": "The substrate's conduction edge less the Fermi level.", "hole_barrier_eV": "The Fermi level less the substrate's valence edge.", "work_of_separation_J_per_m2": "The energy to part the interface into two relaxed slabs, with the film still strained.", "shortest_distance_across_A": "The shortest distance between an atom of the substrate and one of the film.", "interface_dipole_eV": "How far joining raises the film's levels against the substrate's, from where a common vacuum level puts them."}, "search": ["the learned potential PET-MAD, with D3's dispersion, relaxed 32 placings, and has a work of separation of 1.36 J/m² for this one", "AlGaAs₂(001) is made neutral by a partly filled outer plane, and ends, before relaxing and in 2 cells of its face, in Ga, As₂ at 1.4 Å, Al₂ at 2.8 Å", "YSe ends, before relaxing and in one cell of its face, in YSe, YSe at 2.9 Å", "AlGaAs₂'s indices are on its ordered cell's axes, and its (001) is the (100) face of its parent zincblende"], "other_endings": [], "bonding": "shortest distance across 2.86 Å (Se–Ga, the film's atom first); contacts within 1.17 times their covalent radii and 0.7 Å of both atoms' shortest: Y–Ga 6.3 per nm² at 2.92 Å, Y–As 12.5 per nm² at 3.02–3.11 Å", "structure": {"cell_A": [[3.996, 3.996, 0.0], [-3.996, 3.996, 0.0], [0.0, 0.0, 48.0]], "symbols": "Ga As As Al Al As As Ga Ga As As Al Al As As Ga Ga As As Al Al As As Ga Ga As As Al Al As As Ga Y Se Y Se Y Se Y Se Y Se Y Se Y Se Y Se Y Se Y Se", "substrate_atoms": 32, "positions_from_the_learned_potential_A": [[4.0, 4.0, 6.6], [0.0, 5.71, 6.65], [-0.0, 2.28, 6.64], [-2.0, 5.99, 8.14], [2.0, 5.99, 8.14], [2.0, 3.99, 9.58], [-2.0, 3.99, 9.58], [0.0, 0.0, 10.99], [0.0, 4.0, 10.99], [0.0, 5.99, 12.41], [0.0, 2.0, 12.41], [2.0, 2.0, 13.83], [-2.0, 2.0, 13.83], [2.0, 4.0, 15.24], [-2.0, 4.0, 15.24], [0.0, 0.0, 16.66], [0.0, 4.0, 16.66], [0.0, 5.99, 18.08], [0.0, 2.0, 18.08], [2.0, 2.0, 19.5], [-2.0, 2.0, 19.5], [2.0, 4.0, 20.91], [-2.0, 4.0, 20.91], [0.0, 0.02, 22.32], [-0.0, 3.96, 22.3], [-0.0, 5.97, 23.68], [-0.0, 2.01, 23.8], [-1.93, 5.99, 25.13], [1.93, 5.99, 25.14], [2.22, 4.01, 26.61], [-2.22, 4.01, 26.61], [0.0, 3.06, 26.98], [-1.99, 6.0, 40.97], [0.01, 4.0, 41.4], [0.01, 3.99, 38.41], [-1.99, 5.99, 38.24], [-1.99, 6.0, 35.45], [0.01, 4.0, 35.45], [0.0, 4.0, 32.65], [2.0, 2.0, 32.47], [1.95, 1.99, 28.84], [0.0, 4.07, 29.78], [-1.99, 2.0, 40.97], [-3.99, 4.0, 41.4], [-3.99, 3.99, 38.41], [-1.99, 2.0, 38.24], [-1.99, 2.0, 35.45], [-3.99, 4.0, 35.45], [0.0, 7.99, 32.63], [-1.99, 2.0, 32.47], [-1.94, 1.99, 28.85], [0.0, 7.98, 29.77]], "relaxed_positions_A": [[4.0, 4.0, 6.6], [0.0, 5.71, 6.65], [-0.0, 2.28, 6.64], [-2.0, 5.99, 8.14], [2.0, 5.99, 8.14], [2.0, 3.99, 9.58], [-2.0, 3.99, 9.58], [0.0, 0.0, 10.99], [0.0, 4.0, 10.99], [0.0, 5.99, 12.41], [0.0, 2.0, 12.41], [2.0, 2.0, 13.83], [-2.0, 2.0, 13.83], [2.0, 4.0, 15.24], [-2.0, 4.0, 15.24], [0.0, 0.0, 16.66], [0.0, 4.0, 16.66], [0.0, 5.99, 18.08], [0.0, 2.0, 18.08], [2.0, 2.0, 19.5], [-2.0, 2.0, 19.5], [2.0, 4.0, 20.91], [-2.0, 4.0, 20.91], [0.0, 0.03, 22.33], [0.0, 3.97, 22.32], [0.0, 5.98, 23.7], [0.0, 2.02, 23.79], [-1.93, 6.0, 25.15], [1.93, 6.0, 25.15], [2.23, 4.02, 26.6], [-2.22, 4.02, 26.6], [0.0, 3.16, 27.06], [-2.0, 5.98, 41.01], [0.0, 3.98, 41.44], [0.0, 3.98, 38.45], [-2.0, 5.98, 38.28], [-2.0, 5.98, 35.49], [0.0, 3.99, 35.49], [0.0, 3.99, 32.65], [1.99, 1.98, 32.49], [1.92, 1.97, 28.91], [0.0, 4.07, 29.78], [-2.0, 1.98, 41.01], [-3.99, 3.98, 41.44], [-3.99, 3.98, 38.45], [-2.0, 1.98, 38.28], [-2.0, 1.99, 35.49], [-3.99, 3.99, 35.49], [0.0, 7.97, 32.62], [-1.99, 1.98, 32.49], [-1.91, 1.97, 28.91], [0.0, 7.93, 29.77]], "largest_force_eV_per_A": 0.022}, "notes_on_the_results": {"known_limit": "Against measurements of liquid metals on crystals with a gap, this method's works of separation did worse than predicting no change. They are those of ideal, clean faces, and can be many times the measured ones, above all on diamond, SiC and nitrides. ", "warnings": ["The slab of AlGaAs₂ carries a field, by which its levels are put 0.30 eV lower at the interface than in its middle. The values are less sure for that.", "AlGaAs₂'s bare levels, and so the dipole, are those of its partly filled plane, and may be far from a real surface's. So may the line-up, where the crystals hardly bond.", "The joined cell has rearranged, moving an atom of Ga in AlGaAs₂ by 1.3 Å, and another search could end elsewhere.", "Alone, the slab of AlGaAs₂ has rearranged, moving an atom of Ga by 1.2 Å. Its bare levels are that slab's, and the work is measured against it."]}, "run_times": ["structure search with the learned potential PET-MAD and D3 (52 atoms): 99 s on 16 vCPUs (Intel Xeon).", "r²SCAN+rVV10 potentials and edges of a bulk crystal in our DFT code (4 atoms): 7 s on 16 vCPUs (Intel Xeon).", "HSE06 band edges of a bulk crystal in our DFT code (4 atoms): 9 s on 16 vCPUs (AMD EPYC).", "r²SCAN+rVV10 relaxation of a slab in our DFT code, 3 runs (20 to 52 atoms): 36 to 174 s each on 16 vCPUs (Intel Xeon).", "r²SCAN+rVV10 single point of a slab in our DFT code, 3 runs (20 to 52 atoms): 31 to 132 s each on 16 vCPUs (AMD EPYC, Intel Xeon)."]}